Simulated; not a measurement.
{"series": "Thermal ALD from Ti(CH3)2Cp2 and SiH4 and then H2", "what_changes": "the film or its face", "about": "These values are gathered from the members' own records, and the series may have further members that aren't given here. A pair of members is compared in the methods that have both. The methods disagree on it if two put it in opposite orders, each by more than any stated margin, and it's otherwise too close to tell if one is within that margin. Signs are counted likewise. A percentage is null where the mean size is within the margin. Agreement between methods doesn't show that they're right.", "quantities": [{"quantity": "the lowest temperature at which one dose of the precursor by itself leaves a C atom a nm² in broken ligands, in K", "methods_and_checks": ["Our own mean-field simulations of thermal ALD on one face of the film, every 25 °C from 50 to 650 °C, with rate constants from plane-wave DFT: rev-vdW-DF2's structures and vibrations, and each functional's single points. Doses are 10 Pa of the precursor for 2 s and 100 Pa of each co-reactant for 10 s. optB88-vdW is close kin to rev-vdW-DF2, and RPBE has no dispersion, which can give a molecule a false barrier to landing. The model has only the film's own surface and buries free carbon only where a quantity says so, so it can miss the decomposition that ends a real window. It assumes that by-products never return, so that an uphill cycle can run, that a dose of Si or B limits itself, and that just one layer of a compound film can react in a cycle, and mixes freely. It also assumes that H and a co-reactant's own species don't crowd the precursor's, though in DFT's layers they do. Many windows rest on that, so a note gives rev-vdW-DF2's value with shared crowding where it differs. Each cycle has its own list of steps, whose choice can change a carbon-bearing precursor's growth hundreds of times, and decide whether there is any. A full layer can jam, since a step's products need their whole size in it, which can give a false lack of growth. Growth can be very sensitive to those sizes: making one residue 7% smaller cut one cycle's a hundredfold, and giving fragments that differ only in H their own sizes, in place of one, moved some onsets by over 200 K, in several functionals alike. Growth counts as the film's where it's near its composition, the precursor doesn't go on depositing with its residues, and no one foreign solid stays favoured, with over one atom a nm² of its foreign elements on the face, through all the doses (in unlimited growth, the precursor's) of the last cycle, or of most of the last ones where they swing. One usually is after some dose, so a real film may be impure. Growth doesn't count as self-limited where a longer dose of the precursor, or of a co-reactant with Al or Zn, was found to raise the deposit steeply, to several layers. All four functionals put every checked deposition from a halide, a carbonyl or RuO4 too far uphill, by about half of its enthalpy's mean size, so a lack of growth, or etching, may be false even where they agree. This model missed our pass mark against published processes (70% of each outcome right, and temperatures within 50 K, better than guessing their median and 75% in order). So did an earlier version, whose cases guided its changes. It ran at its own doses, on flat faces, and is fitted to no case, but wasn't built blind to any. Growth counted, self-limited or not, at any temperature that the paper tried, unless one foreign solid stayed favoured. The figures are rev-vdW-DF2's. Its new cases are too few for a pass. Of 6 processes that grew the metal, it grew it in 3, but all of those are just old cases with one more dose. In 6 that grew an oxide or a nitride, it grew no metal, but nothing else either. For 7 precursors, its temperatures of decomposition were a mean 219 K from the published ones (42% of the absolute temperature; +162 K with its sign), or 120 K (23%; +40 K) if their carbon can become graphite, against 85 K for guessing their median. Many of the published ones are only upper bounds, and one is disputed. On the old cases, which are no test of the changes, it grew the metal in 19 of the 24 that did (RPBE in 4, and rev-vdW-DF2 in 2 if every adsorbate crowds every other), and wrongly in 3 of the 11 that didn't. It was off by 78 K (16%; +58 K) in 18 lowest reported temperatures of growth, against 47 K for guessing, and by 267 K (50%; +255 K) in 8 of decomposition, or 126 K (24%; +37 K) with graphite, against 86 K. Temperatures outside 50 to 650 °C count as those ends, and without graphite 9 of the 15 precursors didn't decompose below 650 °C. Most of the processes that grew the metal burn the ligands of Ru, Rh or Ir, and none confirms the model's growth from a chloride, or of a silicide or an aluminide. The model also missed our pass mark on published processes for Co, Cu, Ni, Pt, W and four nitrides, with no silicide or aluminide among them. They were listed beforehand, but the model was then changed after runs on closely related cycles, and a few weren't calculated. In rev-vdW-DF2 it grew the metal in 13 of 15 that did (7 if every adsorbate crowds every other, and 4 in RPBE), though two of those were only a Cu precursor's own decomposition. The count stayed at 13 until more of nitrogen's steps were added, which made it 14, but that came after these results had been seen, so the gain is no test. It grew the metal in just 2 of 12 more that had been set aside as poorer tests. It grew a conducting nitride in 2 of 10 that did, and only from 450 °C. Of 28 that gave an oxide, another nitride or nothing, it wrongly grew the conductor in 11 (4 with that crowding), and nothing in 14. With O₂ or O₃ as the only co-reactant, all 12 processes of Co, Cu, Ni and W really gave oxides, but it gave the metal in 7. It was off by a mean 122 K (23% of the absolute temperature; +89 K with its sign) in 11 lowest reported temperatures of growth, most of all on the nitrides, against 79 K for guessing their median. In 11 temperatures of decomposition, many only bounds and none on Cu or Ni, it was off by 264 K (51%; +264 K), or 135 K (26%; +84 K) with graphite, against 66 K. Those figures count as 650 °C the 2 that didn't grow below that, and the 7 that didn't decompose (1 with graphite)."], "members": [{"member": "C49-TiSi₂(021)", "note": "None up to 923 K in RPBE. Perhaps lower in rev-vdW-DF2, r²SCAN+rVV10 and optB88-vdW. The precursor's carbon has no sink in the model's main runs, so any that stays shuts the face, and limits the growth by assumption. A lack of deposition by the precursor alone, or a window's upper end, is therefore no sign that it's stable. In the other limit, if its carbon can also become graphite with no barrier, which may be too easy, the precursor alone first goes on depositing at 500 °C in rev-vdW-DF2. Only bare C atoms and chains become graphite, so any other fragments can jam the face, and delay that by over 100 K.", "rev-vdW-DF2": 323.0, "r²SCAN+rVV10": 323.0, "optB88-vdW": 323.0}, {"member": "C54-TiSi₂(111)", "note": "None up to 923 K in RPBE. Perhaps lower in rev-vdW-DF2, r²SCAN+rVV10 and optB88-vdW. The precursor's carbon has no sink in the model's main runs, so any that stays shuts the face, and limits the growth by assumption. A lack of deposition by the precursor alone, or a window's upper end, is therefore no sign that it's stable. In the other limit, if its carbon can also become graphite with no barrier, which may be too easy, the precursor alone first goes on depositing at 475 °C in rev-vdW-DF2. Only bare C atoms and chains become graphite, so any other fragments can jam the face, and delay that by over 100 K.", "rev-vdW-DF2": 323.0, "r²SCAN+rVV10": 323.0, "optB88-vdW": 323.0}, {"member": "C54-TiSi₂(131)", "note": "Perhaps lower in rev-vdW-DF2, r²SCAN+rVV10, optB88-vdW and RPBE. The precursor's carbon has no sink in the model's main runs, so any that stays shuts the face, and limits the growth by assumption. A lack of deposition by the precursor alone, or a window's upper end, is therefore no sign that it's stable. In the other limit, if its carbon can also become graphite with no barrier, which may be too easy, the precursor alone first goes on depositing at 375 °C in rev-vdW-DF2. Only bare C atoms and chains become graphite, so any other fragments can jam the face, and delay that by over 100 K.", "rev-vdW-DF2": 323.0, "r²SCAN+rVV10": 323.0, "optB88-vdW": 323.0, "RPBE": 323.0}, {"member": "TiSi(210)", "note": "None up to 923 K in RPBE. Perhaps lower in rev-vdW-DF2. With shared crowding, 373 K. Any metal from the precursor by itself grows at this compound face's rates, though it would soon cover the face, so such growth may be false. The precursor's carbon has no sink in the model's main runs, so any that stays shuts the face, and limits the growth by assumption. A lack of deposition by the precursor alone, or a window's upper end, is therefore no sign that it's stable. In the other limit, if its carbon can also become graphite with no barrier, which may be too easy, the precursor alone first goes on depositing at 325 °C in rev-vdW-DF2. Only bare C atoms and chains become graphite, so any other fragments can jam the face, and delay that by over 100 K.", "rev-vdW-DF2": 323.0, "r²SCAN+rVV10": 373.0, "optB88-vdW": 348.0}, {"member": "Ti₅Si₃(0001)", "note": "None up to 923 K in RPBE. Perhaps lower in rev-vdW-DF2, r²SCAN+rVV10 and optB88-vdW. With shared crowding, 348 K. The precursor's carbon has no sink in the model's main runs, so any that stays shuts the face, and limits the growth by assumption. A lack of deposition by the precursor alone, or a window's upper end, is therefore no sign that it's stable. In the other limit, if its carbon can also become graphite with no barrier, which may be too easy, the precursor alone still stops up to 650 °C in rev-vdW-DF2. Other residues, or fragments that don't reach bare C, can still shut the face, so that is no sign of stability either. Near or below the simulated amounts of C*, DFT's layers rebuild the face or react, so their saturation is unsure, and a real face may go on reacting.", "rev-vdW-DF2": 323.0, "r²SCAN+rVV10": 323.0, "optB88-vdW": 323.0}], "agreement": {"margin": 25.0, "all methods but RPBE": {"on_each_member's_sign": {"agree": 5, "disagree": 0}, "on_each_pair's_order": {"agree": 0, "disagree": 0, "too_close_to_tell": 10}}, "all methods": {"on_each_member's_sign": {"agree": 5, "disagree": 0}, "on_each_pair's_order": {"agree": 0, "disagree": 0, "too_close_to_tell": 10}}, "r²SCAN+rVV10 against rev-vdW-DF2": {"on_each_member's_sign": {"agree": 5, "disagree": 0}, "on_each_pair's_order": {"agree": 0, "disagree": 0, "too_close_to_tell": 10}, "mean_difference": 10.0, "mean_absolute_difference_as_percent_of_the_mean_size": 3.1, "mean_absolute_difference_in_changes_between_members_as_percent_of_their_mean_size": null}, "optB88-vdW against rev-vdW-DF2": {"on_each_member's_sign": {"agree": 5, "disagree": 0}, "on_each_pair's_order": {"agree": 0, "disagree": 0, "too_close_to_tell": 10}, "mean_difference": 5.0, "mean_absolute_difference_as_percent_of_the_mean_size": 1.5, "mean_absolute_difference_in_changes_between_members_as_percent_of_their_mean_size": null}}}, {"quantity": "the lowest temperature at which the precursor by itself goes on depositing if its carbon can also become graphite with no barrier, in K", "methods_and_checks": ["Our own mean-field simulations of thermal ALD on one face of the film, every 25 °C from 50 to 650 °C, with rate constants from plane-wave DFT: rev-vdW-DF2's structures and vibrations, and each functional's single points. Doses are 10 Pa of the precursor for 2 s and 100 Pa of each co-reactant for 10 s. optB88-vdW is close kin to rev-vdW-DF2, and RPBE has no dispersion, which can give a molecule a false barrier to landing. The model has only the film's own surface and buries free carbon only where a quantity says so, so it can miss the decomposition that ends a real window. It assumes that by-products never return, so that an uphill cycle can run, that a dose of Si or B limits itself, and that just one layer of a compound film can react in a cycle, and mixes freely. It also assumes that H and a co-reactant's own species don't crowd the precursor's, though in DFT's layers they do. Many windows rest on that, so a note gives rev-vdW-DF2's value with shared crowding where it differs. Each cycle has its own list of steps, whose choice can change a carbon-bearing precursor's growth hundreds of times, and decide whether there is any. A full layer can jam, since a step's products need their whole size in it, which can give a false lack of growth. Growth can be very sensitive to those sizes: making one residue 7% smaller cut one cycle's a hundredfold, and giving fragments that differ only in H their own sizes, in place of one, moved some onsets by over 200 K, in several functionals alike. Growth counts as the film's where it's near its composition, the precursor doesn't go on depositing with its residues, and no one foreign solid stays favoured, with over one atom a nm² of its foreign elements on the face, through all the doses (in unlimited growth, the precursor's) of the last cycle, or of most of the last ones where they swing. One usually is after some dose, so a real film may be impure. Growth doesn't count as self-limited where a longer dose of the precursor, or of a co-reactant with Al or Zn, was found to raise the deposit steeply, to several layers. All four functionals put every checked deposition from a halide, a carbonyl or RuO4 too far uphill, by about half of its enthalpy's mean size, so a lack of growth, or etching, may be false even where they agree. This model missed our pass mark against published processes (70% of each outcome right, and temperatures within 50 K, better than guessing their median and 75% in order). So did an earlier version, whose cases guided its changes. It ran at its own doses, on flat faces, and is fitted to no case, but wasn't built blind to any. Growth counted, self-limited or not, at any temperature that the paper tried, unless one foreign solid stayed favoured. The figures are rev-vdW-DF2's. Its new cases are too few for a pass. Of 6 processes that grew the metal, it grew it in 3, but all of those are just old cases with one more dose. In 6 that grew an oxide or a nitride, it grew no metal, but nothing else either. For 7 precursors, its temperatures of decomposition were a mean 219 K from the published ones (42% of the absolute temperature; +162 K with its sign), or 120 K (23%; +40 K) if their carbon can become graphite, against 85 K for guessing their median. Many of the published ones are only upper bounds, and one is disputed. On the old cases, which are no test of the changes, it grew the metal in 19 of the 24 that did (RPBE in 4, and rev-vdW-DF2 in 2 if every adsorbate crowds every other), and wrongly in 3 of the 11 that didn't. It was off by 78 K (16%; +58 K) in 18 lowest reported temperatures of growth, against 47 K for guessing, and by 267 K (50%; +255 K) in 8 of decomposition, or 126 K (24%; +37 K) with graphite, against 86 K. Temperatures outside 50 to 650 °C count as those ends, and without graphite 9 of the 15 precursors didn't decompose below 650 °C. Most of the processes that grew the metal burn the ligands of Ru, Rh or Ir, and none confirms the model's growth from a chloride, or of a silicide or an aluminide. The model also missed our pass mark on published processes for Co, Cu, Ni, Pt, W and four nitrides, with no silicide or aluminide among them. They were listed beforehand, but the model was then changed after runs on closely related cycles, and a few weren't calculated. In rev-vdW-DF2 it grew the metal in 13 of 15 that did (7 if every adsorbate crowds every other, and 4 in RPBE), though two of those were only a Cu precursor's own decomposition. The count stayed at 13 until more of nitrogen's steps were added, which made it 14, but that came after these results had been seen, so the gain is no test. It grew the metal in just 2 of 12 more that had been set aside as poorer tests. It grew a conducting nitride in 2 of 10 that did, and only from 450 °C. Of 28 that gave an oxide, another nitride or nothing, it wrongly grew the conductor in 11 (4 with that crowding), and nothing in 14. With O₂ or O₃ as the only co-reactant, all 12 processes of Co, Cu, Ni and W really gave oxides, but it gave the metal in 7. It was off by a mean 122 K (23% of the absolute temperature; +89 K with its sign) in 11 lowest reported temperatures of growth, most of all on the nitrides, against 79 K for guessing their median. In 11 temperatures of decomposition, many only bounds and none on Cu or Ni, it was off by 264 K (51%; +264 K), or 135 K (26%; +84 K) with graphite, against 66 K. Those figures count as 650 °C the 2 that didn't grow below that, and the 7 that didn't decompose (1 with graphite)."], "members": [{"member": "C49-TiSi₂(021)", "note": "No temperature can be given in RPBE. With shared crowding, none. The precursor's carbon has no sink in the model's main runs, so any that stays shuts the face, and limits the growth by assumption. A lack of deposition by the precursor alone, or a window's upper end, is therefore no sign that it's stable. In the other limit, if its carbon can also become graphite with no barrier, which may be too easy, the precursor alone first goes on depositing at 500 °C in rev-vdW-DF2. Only bare C atoms and chains become graphite, so any other fragments can jam the face, and delay that by over 100 K.", "rev-vdW-DF2": 773.0, "r²SCAN+rVV10": 798.0, "optB88-vdW": 748.0}, {"member": "C54-TiSi₂(111)", "note": "No temperature can be given in RPBE. The precursor's carbon has no sink in the model's main runs, so any that stays shuts the face, and limits the growth by assumption. A lack of deposition by the precursor alone, or a window's upper end, is therefore no sign that it's stable. In the other limit, if its carbon can also become graphite with no barrier, which may be too easy, the precursor alone first goes on depositing at 475 °C in rev-vdW-DF2. Only bare C atoms and chains become graphite, so any other fragments can jam the face, and delay that by over 100 K.", "rev-vdW-DF2": 748.0, "r²SCAN+rVV10": 748.0, "optB88-vdW": 723.0}, {"member": "C54-TiSi₂(131)", "note": "The precursor's carbon has no sink in the model's main runs, so any that stays shuts the face, and limits the growth by assumption. A lack of deposition by the precursor alone, or a window's upper end, is therefore no sign that it's stable. In the other limit, if its carbon can also become graphite with no barrier, which may be too easy, the precursor alone first goes on depositing at 375 °C in rev-vdW-DF2. Only bare C atoms and chains become graphite, so any other fragments can jam the face, and delay that by over 100 K.", "rev-vdW-DF2": 648.0, "r²SCAN+rVV10": 673.0, "optB88-vdW": 623.0, "RPBE": 773.0}, {"member": "TiSi(210)", "note": "No temperature can be given in RPBE. Any metal from the precursor by itself grows at this compound face's rates, though it would soon cover the face, so such growth may be false. The precursor's carbon has no sink in the model's main runs, so any that stays shuts the face, and limits the growth by assumption. A lack of deposition by the precursor alone, or a window's upper end, is therefore no sign that it's stable. In the other limit, if its carbon can also become graphite with no barrier, which may be too easy, the precursor alone first goes on depositing at 325 °C in rev-vdW-DF2. Only bare C atoms and chains become graphite, so any other fragments can jam the face, and delay that by over 100 K.", "rev-vdW-DF2": 598.0, "r²SCAN+rVV10": 623.0, "optB88-vdW": 598.0}, {"member": "Ti₅Si₃(0001)", "note": "No temperature can be given in rev-vdW-DF2, r²SCAN+rVV10, optB88-vdW and RPBE. The precursor's carbon has no sink in the model's main runs, so any that stays shuts the face, and limits the growth by assumption. A lack of deposition by the precursor alone, or a window's upper end, is therefore no sign that it's stable. In the other limit, if its carbon can also become graphite with no barrier, which may be too easy, the precursor alone still stops up to 650 °C in rev-vdW-DF2. Other residues, or fragments that don't reach bare C, can still shut the face, so that is no sign of stability either. Near or below the simulated amounts of C*, DFT's layers rebuild the face or react, so their saturation is unsure, and a real face may go on reacting."}], "agreement": {"margin": 25.0, "all methods but RPBE": {"on_each_member's_sign": {"agree": 4, "disagree": 0}, "on_each_pair's_order": {"agree": 4, "disagree": 0, "too_close_to_tell": 2}}, "all methods": {"on_each_member's_sign": {"agree": 4, "disagree": 0}, "on_each_pair's_order": {"agree": 4, "disagree": 0, "too_close_to_tell": 2}}, "r²SCAN+rVV10 against rev-vdW-DF2": {"on_each_member's_sign": {"agree": 4, "disagree": 0}, "on_each_pair's_order": {"agree": 5, "disagree": 0, "too_close_to_tell": 1}, "mean_difference": 18.8, "mean_absolute_difference_as_percent_of_the_mean_size": 2.7, "mean_absolute_difference_in_changes_between_members_as_percent_of_their_mean_size": 12.0}, "optB88-vdW against rev-vdW-DF2": {"on_each_member's_sign": {"agree": 4, "disagree": 0}, "on_each_pair's_order": {"agree": 4, "disagree": 0, "too_close_to_tell": 2}, "mean_difference": -18.8, "mean_absolute_difference_as_percent_of_the_mean_size": 2.7, "mean_absolute_difference_in_changes_between_members_as_percent_of_their_mean_size": 12.0}}}, {"quantity": "the width of the film's window of self-limited growth up to 400 °C, in K (25 for each temperature in it)", "methods_and_checks": ["Our own mean-field simulations of thermal ALD on one face of the film, every 25 °C from 50 to 650 °C, with rate constants from plane-wave DFT: rev-vdW-DF2's structures and vibrations, and each functional's single points. Doses are 10 Pa of the precursor for 2 s and 100 Pa of each co-reactant for 10 s. optB88-vdW is close kin to rev-vdW-DF2, and RPBE has no dispersion, which can give a molecule a false barrier to landing. The model has only the film's own surface and buries free carbon only where a quantity says so, so it can miss the decomposition that ends a real window. It assumes that by-products never return, so that an uphill cycle can run, that a dose of Si or B limits itself, and that just one layer of a compound film can react in a cycle, and mixes freely. It also assumes that H and a co-reactant's own species don't crowd the precursor's, though in DFT's layers they do. Many windows rest on that, so a note gives rev-vdW-DF2's value with shared crowding where it differs. Each cycle has its own list of steps, whose choice can change a carbon-bearing precursor's growth hundreds of times, and decide whether there is any. A full layer can jam, since a step's products need their whole size in it, which can give a false lack of growth. Growth can be very sensitive to those sizes: making one residue 7% smaller cut one cycle's a hundredfold, and giving fragments that differ only in H their own sizes, in place of one, moved some onsets by over 200 K, in several functionals alike. Growth counts as the film's where it's near its composition, the precursor doesn't go on depositing with its residues, and no one foreign solid stays favoured, with over one atom a nm² of its foreign elements on the face, through all the doses (in unlimited growth, the precursor's) of the last cycle, or of most of the last ones where they swing. One usually is after some dose, so a real film may be impure. Growth doesn't count as self-limited where a longer dose of the precursor, or of a co-reactant with Al or Zn, was found to raise the deposit steeply, to several layers. All four functionals put every checked deposition from a halide, a carbonyl or RuO4 too far uphill, by about half of its enthalpy's mean size, so a lack of growth, or etching, may be false even where they agree. This model missed our pass mark against published processes (70% of each outcome right, and temperatures within 50 K, better than guessing their median and 75% in order). So did an earlier version, whose cases guided its changes. It ran at its own doses, on flat faces, and is fitted to no case, but wasn't built blind to any. Growth counted, self-limited or not, at any temperature that the paper tried, unless one foreign solid stayed favoured. The figures are rev-vdW-DF2's. Its new cases are too few for a pass. Of 6 processes that grew the metal, it grew it in 3, but all of those are just old cases with one more dose. In 6 that grew an oxide or a nitride, it grew no metal, but nothing else either. For 7 precursors, its temperatures of decomposition were a mean 219 K from the published ones (42% of the absolute temperature; +162 K with its sign), or 120 K (23%; +40 K) if their carbon can become graphite, against 85 K for guessing their median. Many of the published ones are only upper bounds, and one is disputed. On the old cases, which are no test of the changes, it grew the metal in 19 of the 24 that did (RPBE in 4, and rev-vdW-DF2 in 2 if every adsorbate crowds every other), and wrongly in 3 of the 11 that didn't. It was off by 78 K (16%; +58 K) in 18 lowest reported temperatures of growth, against 47 K for guessing, and by 267 K (50%; +255 K) in 8 of decomposition, or 126 K (24%; +37 K) with graphite, against 86 K. Temperatures outside 50 to 650 °C count as those ends, and without graphite 9 of the 15 precursors didn't decompose below 650 °C. Most of the processes that grew the metal burn the ligands of Ru, Rh or Ir, and none confirms the model's growth from a chloride, or of a silicide or an aluminide. The model also missed our pass mark on published processes for Co, Cu, Ni, Pt, W and four nitrides, with no silicide or aluminide among them. They were listed beforehand, but the model was then changed after runs on closely related cycles, and a few weren't calculated. In rev-vdW-DF2 it grew the metal in 13 of 15 that did (7 if every adsorbate crowds every other, and 4 in RPBE), though two of those were only a Cu precursor's own decomposition. The count stayed at 13 until more of nitrogen's steps were added, which made it 14, but that came after these results had been seen, so the gain is no test. It grew the metal in just 2 of 12 more that had been set aside as poorer tests. It grew a conducting nitride in 2 of 10 that did, and only from 450 °C. Of 28 that gave an oxide, another nitride or nothing, it wrongly grew the conductor in 11 (4 with that crowding), and nothing in 14. With O₂ or O₃ as the only co-reactant, all 12 processes of Co, Cu, Ni and W really gave oxides, but it gave the metal in 7. It was off by a mean 122 K (23% of the absolute temperature; +89 K with its sign) in 11 lowest reported temperatures of growth, most of all on the nitrides, against 79 K for guessing their median. In 11 temperatures of decomposition, many only bounds and none on Cu or Ni, it was off by 264 K (51%; +264 K), or 135 K (26%; +84 K) with graphite, against 66 K. Those figures count as 650 °C the 2 that didn't grow below that, and the 7 that didn't decompose (1 with graphite)."], "members": [{"member": "C49-TiSi₂(021)", "note": "The precursor's carbon has no sink in the model's main runs, so any that stays shuts the face, and limits the growth by assumption. A lack of deposition by the precursor alone, or a window's upper end, is therefore no sign that it's stable. In the other limit, if its carbon can also become graphite with no barrier, which may be too easy, the precursor alone first goes on depositing at 500 °C in rev-vdW-DF2. Only bare C atoms and chains become graphite, so any other fragments can jam the face, and delay that by over 100 K.", "rev-vdW-DF2": 0.0, "r²SCAN+rVV10": 0.0, "optB88-vdW": 0.0, "RPBE": 0.0}, {"member": "C54-TiSi₂(111)", "note": "The precursor's carbon has no sink in the model's main runs, so any that stays shuts the face, and limits the growth by assumption. A lack of deposition by the precursor alone, or a window's upper end, is therefore no sign that it's stable. In the other limit, if its carbon can also become graphite with no barrier, which may be too easy, the precursor alone first goes on depositing at 475 °C in rev-vdW-DF2. Only bare C atoms and chains become graphite, so any other fragments can jam the face, and delay that by over 100 K. Near or below the simulated amounts of Si*, DFT's layers rebuild the face or react, so their saturation is unsure, and a real face may go on reacting.", "rev-vdW-DF2": 0.0, "r²SCAN+rVV10": 0.0, "optB88-vdW": 0.0, "RPBE": 0.0}, {"member": "C54-TiSi₂(131)", "note": "The precursor's carbon has no sink in the model's main runs, so any that stays shuts the face, and limits the growth by assumption. A lack of deposition by the precursor alone, or a window's upper end, is therefore no sign that it's stable. In the other limit, if its carbon can also become graphite with no barrier, which may be too easy, the precursor alone first goes on depositing at 375 °C in rev-vdW-DF2. Only bare C atoms and chains become graphite, so any other fragments can jam the face, and delay that by over 100 K. At 375 °C in rev-vdW-DF2; 350 °C in optB88-vdW the cycles don't settle, but swing, and their mean is given. Such swings need the model's uniform layer, and may not be real. Near or below the simulated amounts of Si*, DFT's layers rebuild the face or react, so their saturation is unsure, and a real face may go on reacting.", "rev-vdW-DF2": 0.0, "r²SCAN+rVV10": 0.0, "optB88-vdW": 0.0, "RPBE": 0.0}, {"member": "TiSi(210)", "note": "Any metal from the precursor by itself grows at this compound face's rates, though it would soon cover the face, so such growth may be false. The precursor's carbon has no sink in the model's main runs, so any that stays shuts the face, and limits the growth by assumption. A lack of deposition by the precursor alone, or a window's upper end, is therefore no sign that it's stable. In the other limit, if its carbon can also become graphite with no barrier, which may be too easy, the precursor alone first goes on depositing at 325 °C in rev-vdW-DF2. Only bare C atoms and chains become graphite, so any other fragments can jam the face, and delay that by over 100 K. At 350 to 400 °C in rev-vdW-DF2; 375 to 400 °C in r²SCAN+rVV10; 375 to 400 °C in optB88-vdW the cycles don't settle, but swing, and their mean is given. Such swings need the model's uniform layer, and may not be real.", "rev-vdW-DF2": 0.0, "r²SCAN+rVV10": 0.0, "optB88-vdW": 0.0, "RPBE": 0.0}, {"member": "Ti₅Si₃(0001)", "note": "The precursor's carbon has no sink in the model's main runs, so any that stays shuts the face, and limits the growth by assumption. A lack of deposition by the precursor alone, or a window's upper end, is therefore no sign that it's stable. In the other limit, if its carbon can also become graphite with no barrier, which may be too easy, the precursor alone still stops up to 650 °C in rev-vdW-DF2. Other residues, or fragments that don't reach bare C, can still shut the face, so that is no sign of stability either. Near or below the simulated amounts of C*, DFT's layers rebuild the face or react, so their saturation is unsure, and a real face may go on reacting.", "rev-vdW-DF2": 0.0, "r²SCAN+rVV10": 0.0, "optB88-vdW": 0.0, "RPBE": 0.0}], "agreement": {"margin": 25.0, "all methods but RPBE": {"on_each_member's_sign": {"agree": 0, "disagree": 0, "too_close_to_tell": 5}, "on_each_pair's_order": {"agree": 0, "disagree": 0, "too_close_to_tell": 10}}, "all methods": {"on_each_member's_sign": {"agree": 0, "disagree": 0, "too_close_to_tell": 5}, "on_each_pair's_order": {"agree": 0, "disagree": 0, "too_close_to_tell": 10}}, "r²SCAN+rVV10 against rev-vdW-DF2": {"on_each_member's_sign": {"agree": 0, "disagree": 0, "too_close_to_tell": 5}, "on_each_pair's_order": {"agree": 0, "disagree": 0, "too_close_to_tell": 10}, "mean_difference": 0.0, "mean_absolute_difference_as_percent_of_the_mean_size": null, "mean_absolute_difference_in_changes_between_members_as_percent_of_their_mean_size": null}, "optB88-vdW against rev-vdW-DF2": {"on_each_member's_sign": {"agree": 0, "disagree": 0, "too_close_to_tell": 5}, "on_each_pair's_order": {"agree": 0, "disagree": 0, "too_close_to_tell": 10}, "mean_difference": 0.0, "mean_absolute_difference_as_percent_of_the_mean_size": null, "mean_absolute_difference_in_changes_between_members_as_percent_of_their_mean_size": null}, "RPBE against rev-vdW-DF2": {"on_each_member's_sign": {"agree": 0, "disagree": 0, "too_close_to_tell": 5}, "on_each_pair's_order": {"agree": 0, "disagree": 0, "too_close_to_tell": 10}, "mean_difference": 0.0, "mean_absolute_difference_as_percent_of_the_mean_size": null, "mean_absolute_difference_in_changes_between_members_as_percent_of_their_mean_size": null}}}]}